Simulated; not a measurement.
{"material": "P6₃/mmc MnAs(10-10) on P-4m2 Ga₂AsP(100) [zincblende (110)]", "family": "metals on semiconductors and insulators", "design": {"substrate": "Ga2AsP", "film": "MnAs", "fit": 1}, "method": "One abrupt interface between two stoichiometric slabs in vacuum, at 0 K, with the film strained to the substrate. Indices are on the axes of each space group's standard setting. Each crystal was relaxed beforehand in r²SCAN+rVV10 in VASP. The learned potential PET-MAD ranked its faces and endings, and with D3 chose the arrangement, and but for magnetic metals and some other magnets set the film's thinning and inner displacements and each slab's far face, which DFT holds as they are. r²SCAN+rVV10 in our DFT code (PAW, 480 eV, dipole correction) relaxed up to 6 Å on each side of the interface, and the same atoms of each slab alone, for up to three pairs of endings. The values are those of the pair with the highest work of separation less the cost of its two cuts, which is the potential's less what the bare slabs gain in DFT. Band edges are those of the unstrained bulk crystals in HSE06, plus any spin–orbit shift from r²SCAN in VASP, lined up by the atoms' potentials in each slab's middle, and followed to the interface along any field there.", "check_against_measurements": {"summary": "The barriers were compared with published measurements on 249 pairs, whatever face was measured and with a pair's two barriers related by its measured gap, and were 0.45 eV off for electrons and 0.53 for holes (root mean square), with the largest misses on wide gaps. Their differences between two substrates under one metal beat predicting none, though for electrons only narrowly without the gaps of over 5 eV, but those between two metals on one substrate didn't: they were 0.44 eV off against 0.38, though 70% of those measured at 0.2 eV or more had the right sign. The works were compared with those of 62 pairs, mostly from liquid drops on ceramics or glass and then raised by 28% (the median by which the solid metals' calculated surface energies exceed their liquids' measured surface tensions), and were 0.76 J/m² too high on average, most of all on nitrides, SiC and diamond, and their differences were worse than predicting none (1.04 against 0.54 J/m²). The dipole is unchecked. Where two metals' barriers were calculated to differ by 0.65 eV or more, the measured difference was typically a third of that, so a ranking of metals is the calculation's, and may not hold in real contacts. The 25 electron barriers that were calculated at 0.6 eV or less, with 1.5 eV or more for holes, were 0.5 eV too low on average. About a fifth of the library was added after this comparison: most of its magnets, ordered alloys and semimetals, every crystal of over 24 atoms, and those with Pr, Nd or a noble gas. Eleven electron barriers with those metals, seven of them Cr's, were then 0.77 eV off, or 0.43 without Cr on BN, which was 2.2 eV too low. Three more were stopped unfinished.", "properties": {"electron barrier": {"bar": "missed, with an error in a change of substrate of 0.63 eV, against a bar of 0.40 and 1.31 for predicting no change", "least_change_taken_as_resolved": "0.65 eV"}, "hole barrier": {"bar": "missed, with an error in a change of substrate of 0.80 eV, against a bar of 0.40 and 1.71 for predicting no change", "least_change_taken_as_resolved": "0.8 eV"}}, "failed": {"a barrier's change between two metals on one substrate": "an error of 0.44 eV, against a bar of 0.40 and 0.38 for predicting no change", "work of separation": "an error in a change of 1.04 J/m², against a bar of 0.45 and 0.54 for predicting no change"}}, "known_limit": "Against measurements of liquid metals on crystals with a gap, this method's works of separation did worse than predicting no change. They are those of ideal, clean faces, and can be many times the measured ones, above all on diamond, SiC and nitrides.", "warnings": ["r²SCAN often makes a magnetic metal's moments too large, as it may MnAs's.", "Under this face, Ga₂AsP's ordered cell has planes with unlike shares of As and P, where a random alloy's are alike. So its bare levels and the values belong to this ordering and ending, and needn't be the alloy's.", "Ga₂AsP is a small ordered cell, which stands for a crystal whose mixed atoms are usually disordered. Its gap and band edges may differ from a random one's by a few tenths of an eV.", "Nothing tests how far the two crystals would react in time, or whether this interface could be grown. Other faces, endings or oxygen contents can give very different values."], "substrate": {"formula": "Ga2AsP", "space_group": "P-4m2", "lattice_lengths_A": [3.912, 3.912, 5.561], "face": "(100)", "cells_in_the_ending": 1, "outer_planes_before_relaxing": "GaP, GaAs at 2.0 Å", "on_the_relaxed_bare_face": "each element's outermost atom lies at a depth of 0.0 Å for P, 0.5 Å for Ga and 2.1 Å for As", "hse06_gap_eV": 1.76, "r2scan_rvv10_gap_without_spin_orbit_coupling_eV": 1.45, "spin_orbit_coupling_included": true, "bare_ionisation_energy_eV": 5.4, "bare_electron_affinity_eV": 3.64}, "film": {"formula": "MnAs", "space_group": "P6_3/mmc", "lattice_lengths_A": [3.736, 3.736, 5.686], "face": "(10-10)", "cells_in_the_ending": 1, "outer_planes_before_relaxing": "As, Mn₂ at 1.1 Å, As at 2.2 Å", "on_the_relaxed_bare_face": "each element's outermost atom lies at a depth of 0.0 Å for As and 1.0 Å for Mn", "note": "The lattice lengths are the unstrained crystal's, and the bare levels the strained film's.", "bare_work_function_eV": 4.87}, "fit": "1 cell of MnAs(10-10) on 1 of Ga₂AsP(100), with [1-210] along [010], in 21.8 Å² and 40 atoms; the film is strained by +4.7% and −2.2% in the plane and −1.4% along its normal", "values": {"electron_barrier_eV": 1.21, "hole_barrier_eV": 0.55, "work_of_separation_J_per_m2": 1.54, "shortest_distance_across_A": 2.45, "interface_dipole_eV": 0.02}, "standard_errors": {}, "definitions": {"electron_barrier_eV": "The substrate's conduction edge less the Fermi level.", "hole_barrier_eV": "The Fermi level less the substrate's valence edge.", "work_of_separation_J_per_m2": "The energy to part the interface into two relaxed slabs, with the film still strained.", "shortest_distance_across_A": "The shortest distance between an atom of the substrate and one of the film.", "interface_dipole_eV": "How far joining raises the film's levels against the substrate's, from where a common vacuum level puts them."}, "search": ["the learned potential PET-MAD, with D3's dispersion, relaxed 32 placings of 2 pairs of endings, and has a work of separation of 2.14 J/m² for this one", "Ga₂AsP ends, before relaxing and in one cell of its face, in GaP, GaAs at 2.0 Å", "MnAs ends, before relaxing and in one cell of its face, in As, Mn₂ at 1.1 Å, As at 2.2 Å", "Ga₂AsP's indices are on its ordered cell's axes, and its (100) is the (110) face of its parent zincblende", "the potential has no spin, and was given V in place of Mn", "in the search, magnetic MnAs kept its bulk's structure throughout"], "other_endings": ["in the same DFT with Ga₂AsP ending in GaAs, GaP at 2.0 Å, which ranks 0.05 J/m² behind: electron barrier 1.16 eV, hole barrier 0.60 eV, dipole +0.09 eV and work of separation 1.49 J/m², with a bare ionisation energy of 5.38 eV for Ga₂AsP and As–Ga nearest across (its joined cell's furthest atom, of As, moved 0.21 Å)"], "bonding": "shortest distance across 2.45 Å (As–Ga, the film's atom first); contacts within 1.17 times their covalent radii and 0.7 Å of both atoms' shortest: As–Ga 4.6 per nm² at 2.45 Å, Mn–P 4.6 per nm² at 2.53 Å", "magnetism": ["bulk MnAs is ferromagnetic, with 3.8 µB on Mn and 3.6 µB for each formula unit, which came lowest from 6 collinear starts in VASP's r²SCAN before it was relaxed, by 61 meV for each magnetic atom; longer and non-collinear orders weren't tried, and the real crystal's may differ", "in our DFT code's spheres, which differ from VASP's, its magnetic atoms nearest the interface have 3.7 to 3.8 µB on Mn, against 3.8 µB on Mn at the bare face; inside the slab they have 3.6 to 3.7 µB on Mn", "with spins started as in the bulk, the joined cell has 29.5 µB, and its parts 29.5"], "moments_of_the_structures_atoms_bohr_magnetons": [0.0, -0.0, 0.0, 0.0, 0.0, -0.0, 0.0, 0.0, 0.0, -0.0, 0.0, 0.0, 0.0, -0.0, 0.0, 0.0, 0.0, -0.0, 0.0, 0.0, 0.01, 0.0, 0.01, -0.01, -0.3, 3.87, 3.87, -0.17, -0.18, 3.65, 3.66, -0.17, -0.16, 3.62, 3.69, -0.19, -0.16, 3.78, 3.69, -0.13], "structure": {"cell_A": [[3.912, 0.0, 0.0], [0.0, 5.561, 0.0], [0.0, 0.0, 48.0]], "symbols": "Ga As Ga P Ga As Ga P Ga As Ga P Ga As Ga P Ga As Ga P Ga As Ga P As Mn Mn As As Mn Mn As As Mn Mn As As Mn Mn As", "substrate_atoms": 24, "positions_from_the_learned_potential_A": [[1.96, 4.55, 7.29], [0.0, 0.17, 6.55], [0.01, 1.43, 8.67], [1.96, 2.78, 8.82], [1.96, 4.15, 10.77], [0.0, 0.04, 10.71], [0.0, 1.44, 12.7], [1.96, 2.78, 12.7], [1.96, 4.12, 14.66], [0.0, 0.0, 14.66], [0.0, 1.44, 16.61], [1.96, 2.78, 16.61], [1.96, 4.12, 18.57], [0.0, 0.0, 18.57], [0.0, 1.44, 20.52], [1.96, 2.78, 20.52], [1.96, 4.12, 22.48], [0.0, 0.0, 22.48], [3.91, 1.45, 24.4], [1.95, 2.79, 24.48], [1.95, 4.13, 26.46], [3.91, 0.01, 26.35], [3.9, 1.58, 28.17], [1.95, 2.85, 28.58], [1.96, 2.53, 41.45], [0.0, 3.92, 40.38], [0.0, 1.14, 40.38], [1.96, 5.32, 39.32], [0.0, 2.53, 38.26], [1.96, 3.92, 37.19], [1.96, 1.14, 37.19], [0.0, 5.32, 36.13], [1.96, 2.53, 35.07], [0.0, 3.92, 34.0], [0.0, 1.14, 34.0], [1.96, 5.32, 32.94], [0.0, 2.53, 31.88], [1.96, 3.92, 30.81], [1.96, 1.14, 30.81], [0.0, 5.32, 29.75]], "relaxed_positions_A": [[1.96, 4.55, 7.29], [0.0, 0.17, 6.55], [0.01, 1.43, 8.67], [1.96, 2.78, 8.82], [1.96, 4.15, 10.77], [0.0, 0.04, 10.71], [0.0, 1.44, 12.7], [1.96, 2.78, 12.7], [1.96, 4.12, 14.66], [0.0, 0.0, 14.66], [0.0, 1.44, 16.61], [1.96, 2.78, 16.61], [1.96, 4.12, 18.57], [0.0, 0.0, 18.57], [0.0, 1.44, 20.52], [1.96, 2.78, 20.52], [1.96, 4.12, 22.48], [0.0, 0.0, 22.48], [3.91, 1.45, 24.42], [1.96, 2.79, 24.46], [1.96, 4.13, 26.45], [3.91, 0.0, 26.35], [3.91, 1.5, 28.25], [1.96, 2.83, 28.46], [1.96, 2.51, 41.59], [0.0, 3.9, 40.53], [0.0, 1.12, 40.53], [1.96, 5.29, 39.46], [0.0, 2.51, 38.4], [1.96, 3.9, 37.34], [1.96, 1.12, 37.34], [0.0, 5.29, 36.27], [1.96, 2.51, 35.21], [-0.0, 3.89, 34.17], [0.0, 1.12, 34.12], [1.96, 5.23, 33.13], [0.0, 2.57, 31.96], [1.96, 3.94, 30.74], [1.96, 1.15, 31.12], [0.0, 5.45, 30.1]], "largest_force_eV_per_A": 0.061}, "run_times": ["structure search with the learned potential PET-MAD and D3 (40 atoms): 77 s on 16 vCPUs (Intel Xeon).", "r²SCAN+rVV10 potentials and edges of a bulk crystal in our DFT code (4 atoms): 7 s on 16 vCPUs (Intel Xeon).", "HSE06 band edges of a bulk crystal in our DFT code (4 atoms): 6 s on 16 vCPUs (AMD EPYC).", "r²SCAN+rVV10 relaxation of a slab in our DFT code, 5 runs (16 to 40 atoms): 25 to 329 s each on 16 vCPUs (AMD EPYC).", "r²SCAN+rVV10 single point of a slab in our DFT code, 5 runs (16 to 40 atoms): 29 to 154 s each on 16 vCPUs (AMD EPYC, Intel Xeon)."]}